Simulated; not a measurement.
{"series": "Selective deposition: each precursor on a layer of acetone on bare Ru(0001)", "what_changes": "the precursor", "about": "These values are gathered from the members' own records, and the series may have further members that aren't given here. A pair of members is compared in the methods that have both. The methods disagree on it if two put it in opposite orders, each by more than any stated margin, and it's otherwise too close to tell if one is within that margin. Signs are counted likewise. A percentage is null where the mean size is within the margin. Agreement between methods doesn't show that they're right.", "quantities": [{"quantity": "the whole precursor's adsorption energy on the full layer, in eV", "methods_and_checks": ["Plane-wave PAW DFT on slabs in the DFT code. Learned potentials proposed the structures, r²SCAN+rVV10 converged them, and any other method is a single point on those. Energies have no zero-point terms. Each member has the fastest of its searched reactions, by transition-state theory at 250 °C and 10 Pa, so the sort can change along the series. A product can fall back until its by-product leaves, or until a further step uses it up, which is assumed to take a second. An H atom that splits off an arriving molecule on a metal is assumed not to return. The layer is one packing in a small periodic cell, on an ideal slab, and a missing molecule repeats in every cell. A real layer has a range of gaps, and boundaries and dirt, and can spread aside to make room. A co-reactant can also change it, as by hydrolysing a silane's remaining ligands. So these numbers don't say whether a real film grows. No barrier in a layer has been checked against a measurement. Forty cases on layers were searched again, from another seed and with twice the effort. In r²SCAN+rVV10, 76 bound states moved by 0.06 eV on average (5% of the binding), and three were lower by 0.2 to 0.9 eV. 126 reactions' tops moved by 0.15 eV (13% of their mean distance from the gas's level): 12 were lower by 0.2 to 1.3 eV, and 14 higher by 0.2 to 1.0. So the fastest rate at 250 °C moved over a hundredfold on 17 of 75 faces. Both searches share their potentials and their rules for sites, and can miss the same path. These are calculated steps on ideal slabs, and no forecast of whether or where a film grows, even where the methods agree. A rule that we built on such steps called 22 of 50 published cases of selective deposition rightly (44%), where always saying “no selectivity” gets 25."], "members": [{"member": "Hf(NMe₂)₄ [tetrakis(dimethylamido)hafnium]", "r²SCAN+rVV10": -0.73, "rev-vdW-DF2": -0.64, "optB88-vdW": -1.03}, {"member": "Ru(tmm)(CO)₃ [tricarbonyl(trimethylenemethane)ruthenium]", "note": "It binds more strongly beyond a barrier to its entry.", "r²SCAN+rVV10": -0.72, "rev-vdW-DF2": -0.61, "optB88-vdW": -0.85}]}, {"quantity": "the energy of the fastest reaction's top on the full layer, from the reactants, in eV", "methods_and_checks": ["Plane-wave PAW DFT on slabs in the DFT code. Learned potentials proposed the structures, r²SCAN+rVV10 converged them, and any other method is a single point on those. Energies have no zero-point terms. Each member has the fastest of its searched reactions, by transition-state theory at 250 °C and 10 Pa, so the sort can change along the series. A product can fall back until its by-product leaves, or until a further step uses it up, which is assumed to take a second. An H atom that splits off an arriving molecule on a metal is assumed not to return. The layer is one packing in a small periodic cell, on an ideal slab, and a missing molecule repeats in every cell. A real layer has a range of gaps, and boundaries and dirt, and can spread aside to make room. A co-reactant can also change it, as by hydrolysing a silane's remaining ligands. So these numbers don't say whether a real film grows. No barrier in a layer has been checked against a measurement. Forty cases on layers were searched again, from another seed and with twice the effort. In r²SCAN+rVV10, 76 bound states moved by 0.06 eV on average (5% of the binding), and three were lower by 0.2 to 0.9 eV. 126 reactions' tops moved by 0.15 eV (13% of their mean distance from the gas's level): 12 were lower by 0.2 to 1.3 eV, and 14 higher by 0.2 to 1.0. So the fastest rate at 250 °C moved over a hundredfold on 17 of 75 faces. Both searches share their potentials and their rules for sites, and can miss the same path. These are calculated steps on ideal slabs, and no forecast of whether or where a film grows, even where the methods agree. A rule that we built on such steps called 22 of 50 published cases of selective deposition rightly (44%), where always saying “no selectivity” gets 25."], "members": [{"member": "Hf(NMe₂)₄ [tetrakis(dimethylamido)hafnium]", "note": "Hf(NMe₂)₄ → C₈H₂₃HfN₄* + H*, by C–H scission. Its product has a HfC₈H₂₃N₄ with no bond to the face or the layer. Whether that would stay wasn't calculated. Somewhere on its path inhibitors have moved across the face, with no barrier calculated for that.", "r²SCAN+rVV10": 0.79, "rev-vdW-DF2": 0.9, "optB88-vdW": 0.57}, {"member": "Ru(tmm)(CO)₃ [tricarbonyl(trimethylenemethane)ruthenium]", "note": "Ru(tmm)(CO)₃ → Ru(tmm)(CO)₂* + CO*. Its top is a constrained structure, and no saddle. Somewhere on its path inhibitors have moved across the face, with no barrier calculated for that.", "r²SCAN+rVV10": -0.25, "rev-vdW-DF2": -0.01, "optB88-vdW": -0.33}]}, {"quantity": "the whole precursor's adsorption energy on the layer with one molecule missing, in eV", "methods_and_checks": ["Plane-wave PAW DFT on slabs in the DFT code. Learned potentials proposed the structures, r²SCAN+rVV10 converged them, and any other method is a single point on those. Energies have no zero-point terms. Each member has the fastest of its searched reactions, by transition-state theory at 250 °C and 10 Pa, so the sort can change along the series. A product can fall back until its by-product leaves, or until a further step uses it up, which is assumed to take a second. An H atom that splits off an arriving molecule on a metal is assumed not to return. The layer is one packing in a small periodic cell, on an ideal slab, and a missing molecule repeats in every cell. A real layer has a range of gaps, and boundaries and dirt, and can spread aside to make room. A co-reactant can also change it, as by hydrolysing a silane's remaining ligands. So these numbers don't say whether a real film grows. No barrier in a layer has been checked against a measurement. Forty cases on layers were searched again, from another seed and with twice the effort. In r²SCAN+rVV10, 76 bound states moved by 0.06 eV on average (5% of the binding), and three were lower by 0.2 to 0.9 eV. 126 reactions' tops moved by 0.15 eV (13% of their mean distance from the gas's level): 12 were lower by 0.2 to 1.3 eV, and 14 higher by 0.2 to 1.0. So the fastest rate at 250 °C moved over a hundredfold on 17 of 75 faces. Both searches share their potentials and their rules for sites, and can miss the same path. These are calculated steps on ideal slabs, and no forecast of whether or where a film grows, even where the methods agree. A rule that we built on such steps called 22 of 50 published cases of selective deposition rightly (44%), where always saying “no selectivity” gets 25."], "members": [{"member": "Hf(NMe₂)₄ [tetrakis(dimethylamido)hafnium]", "r²SCAN+rVV10": -1.21, "rev-vdW-DF2": -0.86, "optB88-vdW": -1.19}, {"member": "Ru(tmm)(CO)₃ [tricarbonyl(trimethylenemethane)ruthenium]", "note": "It binds more strongly beyond a barrier to its entry.", "r²SCAN+rVV10": -0.68, "rev-vdW-DF2": -0.65, "optB88-vdW": -0.95}]}, {"quantity": "the energy of the fastest reaction's top on the layer with one molecule missing, from the reactants, in eV", "methods_and_checks": ["Plane-wave PAW DFT on slabs in the DFT code. Learned potentials proposed the structures, r²SCAN+rVV10 converged them, and any other method is a single point on those. Energies have no zero-point terms. Each member has the fastest of its searched reactions, by transition-state theory at 250 °C and 10 Pa, so the sort can change along the series. A product can fall back until its by-product leaves, or until a further step uses it up, which is assumed to take a second. An H atom that splits off an arriving molecule on a metal is assumed not to return. The layer is one packing in a small periodic cell, on an ideal slab, and a missing molecule repeats in every cell. A real layer has a range of gaps, and boundaries and dirt, and can spread aside to make room. A co-reactant can also change it, as by hydrolysing a silane's remaining ligands. So these numbers don't say whether a real film grows. No barrier in a layer has been checked against a measurement. Forty cases on layers were searched again, from another seed and with twice the effort. In r²SCAN+rVV10, 76 bound states moved by 0.06 eV on average (5% of the binding), and three were lower by 0.2 to 0.9 eV. 126 reactions' tops moved by 0.15 eV (13% of their mean distance from the gas's level): 12 were lower by 0.2 to 1.3 eV, and 14 higher by 0.2 to 1.0. So the fastest rate at 250 °C moved over a hundredfold on 17 of 75 faces. Both searches share their potentials and their rules for sites, and can miss the same path. These are calculated steps on ideal slabs, and no forecast of whether or where a film grows, even where the methods agree. A rule that we built on such steps called 22 of 50 published cases of selective deposition rightly (44%), where always saying “no selectivity” gets 25."], "members": [{"member": "Hf(NMe₂)₄ [tetrakis(dimethylamido)hafnium]", "note": "Hf(NMe₂)₄ → C₈H₂₃HfN₄* + H*, by C–H scission. Somewhere on its path inhibitors have moved across the face, with no barrier calculated for that.", "r²SCAN+rVV10": -0.75, "rev-vdW-DF2": -0.35, "optB88-vdW": -0.69}, {"member": "Ru(tmm)(CO)₃ [tricarbonyl(trimethylenemethane)ruthenium]", "note": "Ru(tmm)(CO)₃ → Ru(tmm)(CO)₃*, between the inhibitors. Its top is a constrained structure, and no saddle. Somewhere on its path inhibitors have moved across the face, with no barrier calculated for that.", "r²SCAN+rVV10": -0.03, "rev-vdW-DF2": 0.24, "optB88-vdW": -0.14}]}]}